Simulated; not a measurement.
{"material": "P6₃mc AlN(0001)A on P6₃/mmc Sc₂O₂S(0001)", "family": "junctions of semiconductors and insulators", "design": {"substrate": "Sc2O2S", "film": "AlN", "fit": 1}, "method": "One abrupt interface between two stoichiometric slabs in vacuum, at 0 K, with the film strained to the substrate. Each crystal was relaxed beforehand in r²SCAN+rVV10 in VASP. The learned potential PET-MAD ranked its faces and endings, and with D3 chose the arrangement, and but for a ferromagnet set the film's thinning and inner displacements and each slab's far face, which DFT holds as they are. r²SCAN+rVV10 in our DFT code (PAW, 480 eV, dipole correction) relaxed up to 6 Å on each side of the interface, and the same atoms of each slab alone, for up to three pairs of endings. The values are those of the pair with the highest work of separation less what its two cuts cost in the potential. Band edges are those of the unstrained bulk crystals in HSE06, plus any spin–orbit shift from r²SCAN in VASP, lined up by the atoms' potentials in each slab's middle, and followed to the interface along any field there.", "check_against_measurements": {"summary": "The valence offsets were compared with published measurements on 103 pairs, whatever face was measured, and the conduction offsets on 40, many of them derived from measured gaps. They were 0.91 and 0.93 eV off (root mean square). Half of the valence offsets were within 0.38 eV, but 19 missed by over 1 eV, and the worst by 3.9 eV. Sorted afterwards, those with a face that is said to be made neutral by a partly filled plane, or with a warning of a field, did no better than predicting no change, and those with a gap of over 6 eV were about 1.2 eV off. The work and the dipole are unchecked. About a fifth of the library was added after this comparison: most of its magnets, ordered alloys and semimetals, every crystal of over 24 atoms, and those with Pr, Nd or a noble gas.", "properties": {"valence offset": {"bar": "missed, with a mean error in a change of 0.92 eV, against a bar of 0.35 and 1.76 for predicting no change", "least_change_taken_as_resolved": "0.95 eV"}, "conduction offset": {"bar": "missed, with a mean error in a change of 0.70 eV, against a bar of 0.35 and 1.42 for predicting no change", "least_change_taken_as_resolved": "0.95 eV"}}}, "warnings": ["Nothing tests whether the two crystals would react, or whether this interface could be grown. Other faces, endings or oxygen contents can give very different values."], "caution": "Some of these results are doubtful; see the notes after them.", "substrate": {"formula": "Sc2O2S", "space_group": "P6_3/mmc", "lattice_lengths_A": [3.527, 3.527, 12.538], "face": "(0001)", "cells_in_the_ending": 1, "outer_planes_before_relaxing": "O, Sc at 0.5 Å, S at 2.3 Å", "hse06_gap_eV": 3.24, "spin_orbit_coupling_included": false, "bare_ionisation_energy_eV": 6.02, "bare_electron_affinity_eV": 2.78}, "film": {"formula": "AlN", "space_group": "P6_3mc", "lattice_lengths_A": [3.102, 3.102, 4.972], "face": "(0001)A", "cells_in_the_ending": 4, "outer_planes_before_relaxing": "Al₃, N₄ at 0.6 Å, Al₄ at 2.5 Å", "hse06_gap_eV": 5.64, "spin_orbit_coupling_included": false, "bare_ionisation_energy_eV": 5.67, "bare_electron_affinity_eV": 0.02}, "fit": "4 cells of AlN(0001)A on 3 of Sc₂O₂S(0001), with [2-1-10] along [1-100], in 32.3 Å² and 117 atoms; the film is strained by −1.5% and −1.5% in the plane and +0.9% along its normal", "values": {"valence_offset_eV": -1.5, "conduction_offset_eV": 0.9, "work_of_separation_J_per_m2": 3.55, "shortest_distance_across_A": 1.78, "interface_dipole_eV": -1.86, "alignment": "straddling (type I), with the lower conduction edge in Sc₂O₂S and the higher valence edge in Sc₂O₂S"}, "standard_errors": {"valence_offset_eV": 0.09, "conduction_offset_eV": 0.09}, "definitions": {"valence_offset_eV": "The film's valence edge less the substrate's.", "conduction_offset_eV": "The film's conduction edge less the substrate's.", "work_of_separation_J_per_m2": "The energy to part the interface into two relaxed slabs, with the film still strained.", "shortest_distance_across_A": "The shortest distance between an atom of the substrate and one of the film.", "interface_dipole_eV": "How far joining raises the film's levels against the substrate's, from where a common vacuum level puts them.", "standard_errors": "Rough allowances for tied endings, a field in a slab or charge in r²SCAN's bands. They aren't statistical, and leave out the method's own error."}, "search": ["the learned potential PET-MAD, with D3's dispersion, relaxed 32 placings of 2 pairs of endings, and has a work of separation of 3.71 J/m² for this one", "Sc₂O₂S ends, before relaxing and in one cell of its face, in O, Sc at 0.5 Å, S at 2.3 Å", "AlN(0001)A is made neutral by a partly filled outer plane, and ends, before relaxing and in 4 cells of its face, in Al₃, N₄ at 0.6 Å, Al₄ at 2.5 Å"], "other_endings": ["in the same DFT with AlN ending in N, Al₄ at 1.9 Å, N₄ at 2.5 Å, which ranks 0.85 J/m² behind: valence offset −0.32 eV, conduction offset +2.08 eV, dipole +1.91 eV and work of separation 2.95 J/m²"], "bonding": "shortest distance across 1.78 Å (Al–O, the film's atom first); contacts within 1.17 times their covalent radii and 0.7 Å of both atoms' shortest: Al–O 9.3 per nm² at 1.78 Å, N–Sc 9.3 per nm² at 2.06 Å", "structure": {"cell_A": [[0.0, 6.11, 0.0], [-5.291, -3.055, 0.0], [0.0, 0.0, 56.0]], "symbols": "O Sc S Sc O O Sc S Sc O O Sc S Sc O O Sc S Sc O O Sc S Sc O O Sc S Sc O O Sc S Sc O O Sc S Sc O O Sc S Sc O Al N N N N Al Al Al Al N N N N Al Al Al Al N N N N Al Al Al Al N N N N Al Al Al Al N N N N Al Al Al Al N N N N Al Al Al Al N N N N Al Al Al Al N N N N Al Al Al Al N N N N Al Al Al", "substrate_atoms": 45, "positions_from_the_learned_potential_A": [[-3.53, 2.04, 7.59], [-1.77, 1.02, 8.17], [-3.53, -0.0, 9.95], [-1.77, 1.02, 11.74], [-3.53, 2.04, 12.26], [-1.76, 1.02, 13.89], [-3.53, 2.04, 14.41], [-3.53, 0.0, 16.2], [-3.53, 2.04, 18.0], [-1.76, 1.02, 18.52], [-3.53, 2.03, 20.14], [-1.76, 1.02, 20.67], [-3.55, 0.01, 22.46], [-1.76, 1.02, 24.08], [-2.99, 2.33, 25.13], [-0.0, 2.04, 7.59], [-3.53, -2.04, 8.17], [-0.0, -0.0, 9.95], [-3.53, -2.04, 11.74], [-0.0, 2.04, 12.26], [-3.53, -2.04, 13.89], [-0.0, 2.04, 14.41], [0.0, 0.0, 16.2], [-0.0, 2.04, 18.0], [-3.53, -2.04, 18.52], [-0.0, 2.04, 20.14], [-3.53, -2.04, 20.66], [-5.29, 3.03, 22.46], [-3.53, 4.07, 24.06], [-0.01, 1.43, 25.14], [-1.77, -1.02, 7.59], [-0.0, 4.07, 8.17], [-1.77, 3.05, 9.95], [-0.0, 4.07, 11.74], [-1.77, -1.02, 12.26], [-0.0, 4.07, 13.89], [-1.76, 5.09, 14.41], [-1.76, 3.05, 16.2], [-1.76, 5.09, 18.0], [-0.0, 4.07, 18.52], [-1.76, 5.09, 20.14], [-0.0, 4.07, 20.7], [-1.74, 3.07, 22.46], [-5.29, 1.01, 26.34], [-2.28, -0.71, 25.13], [-3.52, 4.06, 48.41], [-4.35, 2.63, 47.55], [-4.35, -0.62, 47.55], [-1.76, 1.01, 47.32], [-1.88, 4.06, 47.55], [-5.29, 1.01, 47.15], [-0.09, 1.01, 46.78], [-2.59, -0.44, 46.78], [-2.6, 2.45, 46.77], [-5.29, 1.01, 45.12], [-5.28, -2.05, 44.91], [-2.65, -0.53, 44.91], [-2.65, 2.54, 44.91], [-4.42, 2.52, 44.36], [-4.42, -0.5, 44.36], [-1.76, 1.01, 44.34], [-1.74, 4.06, 44.36], [-4.41, 2.54, 42.46], [-4.41, -0.52, 42.46], [-1.76, 1.01, 42.46], [-1.76, 4.06, 42.46], [-5.29, 1.01, 41.85], [-5.29, -2.04, 41.85], [-2.64, -0.52, 41.85], [-2.64, 2.54, 41.85], [-5.29, 1.01, 39.96], [-5.29, -2.05, 39.96], [-2.64, -0.52, 39.96], [-2.64, 2.54, 39.96], [-4.41, 2.54, 39.34], [-4.4, -0.52, 39.34], [-1.76, 1.01, 39.34], [-1.76, 4.06, 39.34], [-4.41, 2.54, 37.45], [-4.41, -0.52, 37.45], [-1.76, 1.01, 37.45], [-1.76, 4.06, 37.45], [-5.29, 1.01, 36.84], [-5.29, -2.04, 36.84], [-2.64, -0.52, 36.84], [-2.64, 2.54, 36.84], [-5.29, 1.01, 34.94], [-5.29, -2.05, 34.94], [-2.64, -0.52, 34.94], [-2.64, 2.54, 34.94], [-4.41, 2.54, 34.33], [-4.4, -0.52, 34.33], [-1.76, 1.01, 34.33], [-1.76, 4.06, 34.33], [-4.41, 2.54, 32.44], [-4.41, -0.52, 32.44], [-1.76, 1.01, 32.44], [-1.76, 4.06, 32.44], [-5.29, 1.01, 31.83], [-5.28, -2.04, 31.82], [-2.64, -0.52, 31.82], [-2.64, 2.54, 31.82], [-5.29, 1.01, 29.95], [-5.28, -2.03, 29.93], [-2.63, -0.53, 29.93], [-2.66, 2.53, 29.93], [-4.44, 2.53, 29.32], [-4.4, -0.49, 29.32], [-1.76, 1.01, 29.35], [-1.74, 4.04, 29.32], [-4.48, 2.57, 27.43], [-4.35, -0.47, 27.43], [-1.76, 1.01, 27.47], [-1.75, 3.99, 27.42], [-5.29, -1.97, 26.89], [-2.58, -0.55, 26.89], [-2.71, 2.5, 26.89]], "relaxed_positions_A": [[-3.53, 2.04, 7.59], [-1.77, 1.02, 8.17], [-3.53, -0.0, 9.95], [-1.77, 1.02, 11.74], [-3.53, 2.04, 12.26], [-1.76, 1.02, 13.89], [-3.53, 2.04, 14.41], [-3.53, 0.0, 16.2], [-3.53, 2.04, 18.0], [-1.76, 1.02, 18.52], [-3.53, 2.03, 20.14], [-1.76, 1.02, 20.65], [-3.53, 0.0, 22.46], [-1.76, 1.02, 24.07], [-2.99, 2.33, 25.16], [-0.0, 2.04, 7.59], [-3.53, -2.04, 8.17], [-0.0, -0.0, 9.95], [-3.53, -2.04, 11.74], [-0.0, 2.04, 12.26], [-3.53, -2.04, 13.89], [0.0, 2.04, 14.41], [0.0, 0.0, 16.2], [0.0, 2.04, 18.0], [-3.53, -2.04, 18.52], [-0.0, 2.04, 20.14], [-3.53, -2.04, 20.65], [-5.29, 3.04, 22.46], [-3.53, 4.07, 24.05], [-0.01, 1.42, 25.16], [-1.77, -1.02, 7.59], [-0.0, 4.07, 8.17], [-1.77, 3.05, 9.95], [-0.0, 4.07, 11.74], [-1.77, -1.02, 12.26], [0.0, 4.07, 13.89], [-1.76, 5.09, 14.41], [-1.76, 3.05, 16.2], [-1.76, 5.09, 18.0], [0.0, 4.07, 18.52], [-1.76, 5.09, 20.14], [-0.0, 4.07, 20.68], [-1.75, 3.06, 22.46], [-5.29, 1.01, 26.4], [-2.29, -0.7, 25.16], [-3.52, 4.06, 48.47], [-4.35, 2.64, 47.61], [-4.35, -0.62, 47.61], [-1.76, 1.01, 47.38], [-1.88, 4.06, 47.61], [-5.29, 1.01, 47.21], [-0.09, 1.01, 46.84], [-2.59, -0.44, 46.83], [-2.6, 2.45, 46.83], [-5.29, 1.01, 45.18], [-5.28, -2.05, 44.97], [-2.65, -0.53, 44.97], [-2.65, 2.54, 44.97], [-4.42, 2.52, 44.42], [-4.42, -0.5, 44.42], [-1.76, 1.01, 44.4], [-1.74, 4.06, 44.42], [-4.41, 2.54, 42.52], [-4.41, -0.52, 42.52], [-1.76, 1.01, 42.52], [-1.76, 4.07, 42.52], [-5.29, 1.01, 41.91], [-5.29, -2.04, 41.91], [-2.64, -0.52, 41.91], [-2.64, 2.54, 41.91], [-5.29, 1.01, 40.02], [-5.29, -2.04, 40.02], [-2.64, -0.52, 40.02], [-2.64, 2.54, 40.02], [-4.41, 2.54, 39.4], [-4.41, -0.52, 39.4], [-1.76, 1.01, 39.4], [-1.76, 4.07, 39.4], [-4.41, 2.54, 37.51], [-4.41, -0.52, 37.51], [-1.76, 1.01, 37.51], [-1.76, 4.07, 37.51], [-5.29, 1.01, 36.9], [-5.29, -2.04, 36.9], [-2.64, -0.52, 36.9], [-2.64, 2.54, 36.9], [-5.29, 1.01, 35.0], [-5.29, -2.04, 35.0], [-2.64, -0.52, 35.0], [-2.64, 2.54, 35.0], [-4.41, 2.54, 34.39], [-4.41, -0.52, 34.39], [-1.76, 1.01, 34.39], [-1.76, 4.07, 34.39], [-4.41, 2.54, 32.49], [-4.41, -0.52, 32.49], [-1.76, 1.01, 32.49], [-1.76, 4.07, 32.49], [-5.29, 1.01, 31.88], [-5.29, -2.04, 31.87], [-2.64, -0.52, 31.87], [-2.65, 2.54, 31.87], [-5.29, 1.01, 30.0], [-5.28, -2.03, 29.98], [-2.63, -0.53, 29.98], [-2.66, 2.53, 29.98], [-4.43, 2.54, 29.36], [-4.39, -0.49, 29.36], [-1.76, 1.01, 29.39], [-1.75, 4.04, 29.36], [-4.47, 2.57, 27.47], [-4.35, -0.48, 27.48], [-1.76, 1.01, 27.5], [-1.75, 4.0, 27.47], [-5.29, -1.97, 26.91], [-2.58, -0.55, 26.91], [-2.7, 2.5, 26.91]], "largest_force_eV_per_A": 0.025}, "notes_on_the_results": {"known_limit": "The crystals have begun to react or mix, which the values include, where atoms have lost at least half of their shortest bonds to their own crystal and are bonded to the other: 1 Sc of Sc₂O₂S (from O to N). Where a line on other endings gives only their values, their warnings weren't printed. Such an ending may have a field, charge in its bands, next to no gap or rearranged atoms, as about half of those in a test of junctions did.", "warnings": ["The slab of AlN carries a field, by which its levels are put 0.58 eV higher at the interface than in its middle. The values are less sure for that.", "Alone, the slab of AlN has states deep in its gap, as a face that isn't fully reconstructed does. Its bare levels, the dipole and the work may therefore be far from a real surface's.", "The joined cell has next to no gap in r²SCAN, so the offsets depend on how the states there are filled.", "The interface has rearranged, moving an atom of Sc in Sc₂O₂S by 2.1 Å. The work includes that, and another search could end elsewhere."]}, "run_times": ["structure search with the learned potential PET-MAD and D3 (117 atoms): 288 s on 16 vCPUs (AMD EPYC).", "r²SCAN+rVV10 potentials and edges of a bulk crystal in our DFT code, 2 runs (4 to 10 atoms): 4 to 7 s each on 16 vCPUs (AMD EPYC, Intel Xeon).", "HSE06 band edges of a bulk crystal in our DFT code, 2 runs (4 to 10 atoms): 8 to 10 s each on 16 vCPUs (AMD EPYC, Intel Xeon).", "r²SCAN+rVV10 relaxation of a slab in our DFT code, 5 runs (45 to 117 atoms): 28 to 397 s each on 16 vCPUs (AMD EPYC, Intel Xeon).", "r²SCAN+rVV10 single point of a slab in our DFT code, 5 runs (45 to 117 atoms): 18 to 87 s each on 16 vCPUs (AMD EPYC, Intel Xeon)."]}